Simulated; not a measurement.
{"series": "Diffusion of Nb in place of Cu, with one Cu vacancy, along grain boundaries of CuAl2 (θ phase)", "what_changes": "the boundary", "about": "These values are gathered from the members' own records, and the series may have further members that aren't given here. A pair of members is compared in the methods that have both. The methods disagree on it if two put it in opposite orders, each by more than any stated margin, and it's otherwise too close to tell if one is within that margin. Signs are counted likewise. A percentage is null where the mean size is within the margin. Agreement between methods doesn't show that they're right.", "quantities": [{"quantity": "migration barrier in the easiest direction, in eV", "methods_and_checks": ["r²SCAN forms and saddles in the DFT code, from a learned potential's search, with the other methods as single points on those structures, scaled to their own lattices. They're at 0 K, with one defect in a small periodic cell. Each migration barrier counts from the lowest state in its own cell, so a boundary that binds the mover can have a higher one than the crystal and still carry more. A migration barrier leaves out the cost of forming the defect. Antisites weren't sought beside a guest, while one of the host's own defects stands for any small group that was found with that atom less or more. Too few measurements could be compared to pass or fail our migration barriers in conducting compounds. The mean error of r²SCAN was 1.56 eV for 3 loosely measured activation energies of guests in films of TiN (205% of their size, with all of ours too high). Such measurements disagree widely, and a film may have open gaps between its grains."], "members": [{"member": "(112)[1-10] symmetric tilt boundary", "note": "In the perfect crystal its lowest form is Al on Cu and an empty site of Al, which in r²SCAN is 1.42 eV under the lowest listed one with no antisite. For Nb in place of Cu, with one Cu vacancy, at the boundary: its route along [1-10] passes a form with an atom on another element's site, and such routes weren't sought systematically. At the boundary a lone Cu vacancy's lowest route passes through antisites in r²SCAN. Those weren't sought systematically beside the guest, so the guest's barrier may be too high, and its values don't compare with that vacancy's.", "r²SCAN": 2.26, "PBEsol": 2.21, "RPBE": 1.86}, {"member": "Σ5 (310)[001] symmetric tilt boundary", "note": "In the perfect crystal its lowest form is Al on Cu and an empty site of Al, which in r²SCAN is 1.42 eV under the lowest listed one with no antisite. For Nb in place of Cu, with one Cu vacancy, at the boundary: its route along [001] passes a form with an atom on another element's site, and such routes weren't sought systematically. At the boundary a lone Cu vacancy's lowest route passes through antisites in r²SCAN. Those weren't sought systematically beside the guest, so the guest's barrier may be too high, and its values don't compare with that vacancy's.", "r²SCAN": 2.29, "PBEsol": 2.26, "RPBE": 1.96}, {"member": "(211) twin boundary", "note": "At the boundary its lowest form is Al on Cu, Nb on Al and an empty site of Cu, which in r²SCAN is 0.77 eV under the lowest listed one with no antisite. In the perfect crystal its lowest form is Al on Cu and an empty site of Al, which in r²SCAN is 1.42 eV under the lowest listed one with no antisite. For Nb in place of Cu, with one Cu vacancy, at the boundary: its lowest form has an atom on another element's site, and might come apart. Such forms weren't sought systematically, so other cells may have one that was missed. In r²SCAN, at the relaxations' settings, it lies 0.49 eV under the lowest relaxed form with none, from which its barriers would be that much lower. The relaxed hops of its routes don't pass that form, so its barriers assume equilibrium between the forms, and leaving it may take more. For Nb in place of Cu, with one Cu vacancy, at the boundary: its route along [01-1] passes a form with an atom on another element's site, and such routes weren't sought systematically. For Nb in place of Cu, with one Cu vacancy, at the boundary: its highest hop along [01-1] moves 4 atoms at once, by 9.4 Å in all, in a cell only 8.4 Å wide, so its barrier may depend on that width. At the boundary a lone Cu vacancy's lowest route passes through antisites in r²SCAN. Those weren't sought systematically beside the guest, so the guest's barrier may be too high, and its values don't compare with that vacancy's.", "r²SCAN": 2.09, "PBEsol": 2.09, "RPBE": 1.78}], "agreement": {"margin": 0.05, "all methods": {"on_each_member's_sign": {"agree": 3, "disagree": 0}, "on_each_pair's_order": {"agree": 2, "disagree": 0, "too_close_to_tell": 1}}, "PBEsol against r²SCAN": {"on_each_member's_sign": {"agree": 3, "disagree": 0}, "on_each_pair's_order": {"agree": 2, "disagree": 0, "too_close_to_tell": 1}, "mean_difference": -0.0267, "mean_absolute_difference_as_percent_of_the_mean_size": 1.2, "mean_absolute_difference_in_changes_between_members_as_percent_of_their_mean_size": 25.0}, "RPBE against r²SCAN": {"on_each_member's_sign": {"agree": 3, "disagree": 0}, "on_each_pair's_order": {"agree": 2, "disagree": 0, "too_close_to_tell": 1}, "mean_difference": -0.347, "mean_absolute_difference_as_percent_of_the_mean_size": 15.7, "mean_absolute_difference_in_changes_between_members_as_percent_of_their_mean_size": 45.0}}}, {"quantity": "segregation energy of the lowest state, in eV (negative where it's bound)"}, {"quantity": "migration barrier in the easiest direction less the perfect crystal's, in eV", "methods_and_checks": ["r²SCAN forms and saddles in the DFT code, from a learned potential's search, with the other methods as single points on those structures, scaled to their own lattices. They're at 0 K, with one defect in a small periodic cell. Each migration barrier counts from the lowest state in its own cell, so a boundary that binds the mover can have a higher one than the crystal and still carry more. A migration barrier leaves out the cost of forming the defect. Antisites weren't sought beside a guest, while one of the host's own defects stands for any small group that was found with that atom less or more. Too few measurements could be compared to pass or fail our migration barriers in conducting compounds. The mean error of r²SCAN was 1.56 eV for 3 loosely measured activation energies of guests in films of TiN (205% of their size, with all of ours too high). Such measurements disagree widely, and a film may have open gaps between its grains."]}, {"quantity": "activation energy of that mover's dilute flux in the easiest direction less the perfect crystal's, in eV (with the segregation energy counted)", "methods_and_checks": ["r²SCAN forms and saddles in the DFT code, from a learned potential's search, with the other methods as single points on those structures, scaled to their own lattices. They're at 0 K, with one defect in a small periodic cell. Each migration barrier counts from the lowest state in its own cell, so a boundary that binds the mover can have a higher one than the crystal and still carry more. A migration barrier leaves out the cost of forming the defect. Antisites weren't sought beside a guest, while one of the host's own defects stands for any small group that was found with that atom less or more. Too few measurements could be compared to pass or fail our migration barriers in conducting compounds. The mean error of r²SCAN was 1.56 eV for 3 loosely measured activation energies of guests in films of TiN (205% of their size, with all of ours too high). Such measurements disagree widely, and a film may have open gaps between its grains. "]}]}